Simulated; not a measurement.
{"formula": "Y2MnC2", "space_group": "Pnma", "property": "Bader charges", "method": {"name": "r²SCAN, with Bader's analysis of the density", "program": "our DFT code", "known_error": "In our tests on over 100 crystals, our DFT code's and VASP's mean charges of an element differed by 0.01 e in the median, and by about 0.3 e at most, in perchlorates, where our DFT code's match a calculation with all the electrons."}, "notes": ["Sites are numbered by element in the order of the structure's list, and are given only where an element's atoms differ by 0.05 e or more.", "A Bader charge is not an oxidation state: in a salt it's usually smaller, and in an alloy it also counts how the atoms share the space.", "Our own script averages the atoms' charges, and gives any maximum of the density on a bond between two like atoms of a non-metal or metalloid to those atoms.", "Electrons between the atoms, as in an electride, count as an atom's unless the density has a maximum there.", "The remaining notes are on the crystal's structure and ground state.", "r²SCAN can give a metal moments that are too large, or that the real one lacks, and can choose the wrong order."], "values": {"mean_charges_e": {"Y": 1.65, "Mn": 0.31, "C": -1.8}, "charges_of_unlike_sites_e": {"Y1": 1.54, "Y2": 1.75, "C1": -1.85, "C2": -1.74}, "mean_basin_volumes_Å3": {"Y": 15.4, "Mn": 15.0, "C": 16.2}}, "structure": {"cell": {"a": 6.333, "b": 5.039, "c": 9.783}, "sites": [["Y", "4c", 0.0299, 0.25, 0.217], ["Y", "4c", 0.1844, 0.25, 0.5559], ["Mn", "4c", 0.2293, 0.25, 0.8561], ["C", "4c", 0.3044, 0.25, 0.033], ["C", "4c", 0.4638, 0.25, 0.7399]], "relaxed_in": "r²SCAN", "starting_structure": "a guess, made by putting other elements into another crystal's structure, and relaxing or resizing it with learned potentials"}, "ground_state": {"method": "r²SCAN", "program": "our DFT code", "energy_above_hull_meV_per_atom": 24, "magnetic_order": "antiferromagnetic"}, "run_times": {"this_property": ["Our DFT code, r²SCAN single point with Bader charges (20 atoms, 288 k-points, spin-polarised): 3.0 min on 16 vCPUs (AMD EPYC)."]}}